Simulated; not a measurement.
{"property": "segregation of a dopant, solute or vacancy to a planar fault", "host": "ZnO", "host_structure": "wurtzite", "fault": "inversion domain boundary of the type IDB* on (1 0 -1 0)", "guest": "Ga on a site of Zn, at a charge of +1", "series": ["Guests on sites of Zn at the inversion domain boundary of the type IDB* on (1 0 -1 0) in wurtzite ZnO"], "definition": "A segregation energy is that of the cell with the guest at a site, less that with it at the reference, 7.5 Å from the fault's middle. A negative one means that the fault binds the guest. The two elements change places across the boundary, and one side is shifted by c/2, so that as built no like atoms bond. The cell has a uniform background of opposite charge, and no free carriers. The record is for this charge alone, which needn't be the stable one.", "method": "r²SCAN, with plane waves and PAW, in a fixed periodic cell of 288 sites, in which the faults lie 17 Å apart and the guest 9.7 Å from its images. The learned potential PET-MAD, which knows no charge, relaxed 24 starts, with the guest or its neighbours pushed off each site. r²SCAN relaxed every atom, from each ideal site, shaken and without symmetry. The plane waves faded out smoothly about a cutoff of 540 eV, with Gaussian smearing of 0.01 eV, and energies are taken to zero width. The k-mesh was 2×2×1, shifted off Γ. The DFT code's search for lower electronic states ran on each final structure, and included magnetic ones. HSE06 and PBEsol repeated the main sites as single points on r²SCAN's structures, at 510 and 510 eV. The structures were scaled by 0.999 for PBEsol, which brings the pure host to that functional's own volume. There is no spin–orbit coupling, and no vibration or temperature. Neighbours are listed out to 2.40 Å, or to 1.22 times the nearest one's distance if that is more.", "known_errors": "No segregation energy has been checked against a measurement. Wider or longer cells moved ten guests' energies by 0.003 eV (3%) on average, and at most by 0.019. A search with about three times the starts, and harder shakes, changed one of 32 cases drawn at random by over 0.01 eV: an interstitial H, by 0.08. None of those guests had a lone pair.", "segregation_energy_on_the_site_nearest_the_fault's_middle_eV": {"r2SCAN": 0.05, "HSE06": 0.05, "PBEsol": 0.044}, "agreement": "The methods agree on the sign. They span 0.006, or 13% of their mean size.", "lowest_site_near_the_fault": {"height_ang": -1.89, "segregation_energy_eV": {"r2SCAN": -0.087, "HSE06": -0.087, "PBEsol": -0.083}}, "sites": [{"height_ang": -0.99, "segregation_energy_eV": {"r2SCAN": 0.05, "HSE06": 0.05, "PBEsol": 0.044}, "r2SCAN": {"without_the_guest": {"neighbours_ang": "2 O at 1.951, 1 O at 1.969, 1 O at 2.029", "bader_charge_e": 1.29}, "neighbours_ang": "2 O at 1.856, 1 O at 1.862, 1 O at 1.893", "move_off_the_site_ang": 0.04, "bader_charge_e": 1.91, "gap_on_a_mesh_that_misses_the_band_edges_eV": 1.69}}, {"height_ang": -1.89, "segregation_energy_eV": {"r2SCAN": -0.087, "HSE06": -0.087, "PBEsol": -0.083}, "r2SCAN": {"without_the_guest": {"neighbours_ang": "2 O at 1.952, 2 O at 1.980", "bader_charge_e": 1.3}, "neighbours_ang": "2 O at 1.854, 1 O at 1.869, 1 O at 1.876", "move_off_the_site_ang": 0.0, "bader_charge_e": 1.91, "gap_on_a_mesh_that_misses_the_band_edges_eV": 1.69}}, {"height_ang": -3.77, "segregation_energy_eV": {"r2SCAN": 0.026}, "r2SCAN": {"without_the_guest": {"neighbours_ang": "2 O at 1.969, 2 O at 1.976", "bader_charge_e": 1.29}, "neighbours_ang": "4 O at 1.867", "move_off_the_site_ang": 0.01, "bader_charge_e": 1.91, "gap_on_a_mesh_that_misses_the_band_edges_eV": 1.7}}, {"height_ang": -4.7, "segregation_energy_eV": {"r2SCAN": -0.007}, "r2SCAN": {"without_the_guest": {"neighbours_ang": "3 O at 1.970, 1 O at 1.979", "bader_charge_e": 1.29}, "neighbours_ang": "3 O at 1.866, 1 O at 1.873", "move_off_the_site_ang": 0.02, "bader_charge_e": 1.91, "gap_on_a_mesh_that_misses_the_band_edges_eV": 1.71}}, {"height_ang": -6.57, "segregation_energy_eV": {"r2SCAN": 0.005}, "r2SCAN": {"without_the_guest": {"neighbours_ang": "3 O at 1.970, 1 O at 1.978", "bader_charge_e": 1.29}, "neighbours_ang": "3 O at 1.866, 1 O at 1.872", "move_off_the_site_ang": 0.03, "bader_charge_e": 1.91, "gap_on_a_mesh_that_misses_the_band_edges_eV": 1.72}}, {"height_ang": -7.5, "role": "the reference", "stands_at_eV": 0.0, "r2SCAN": {"without_the_guest": {"neighbours_ang": "3 O at 1.970, 1 O at 1.979", "bader_charge_e": 1.29}, "neighbours_ang": "3 O at 1.866, 1 O at 1.873", "move_off_the_site_ang": 0.03, "bader_charge_e": 1.91, "gap_on_a_mesh_that_misses_the_band_edges_eV": 1.73}}], "clean_fault_r2SCAN": {"energy_mJ_per_m2": 167, "expansion_along_the_normal_ang": 0.059, "volume_for_each_site_ang3": 11.85}, "perfect_crystal_r2SCAN": {"space_group": "P6_3mc (186)", "unstrained_cell_to_which_the_indices_refer": {"a_ang": 3.236, "b_ang": 3.236, "c_ang": 5.212, "alpha": 90.0, "beta": 90.0, "gamma": 120.0}, "bulk_modulus_at_fixed_shape_and_sites_GPa": 150, "unstrained_gap_eV": 1.26}, "structures_r2SCAN": {"about": "The atoms are those nearest the guest, in Å from it, with z along the fault's normal.", "cell_ang": [[9.707, 0.0, 0.0], [0.0, 10.423, 0.0], [0.0, 0.0, 33.743]], "at_a_height_of_-0.99_ang": ["Ga 0.000 0.000 0.000", "O -1.532 0.597 -0.861", "O 1.532 0.597 -0.861", "O 0.000 0.115 1.859", "O 0.000 -1.893 -0.018", "Zn 0.000 -1.982 2.003", "O 0.000 3.188 0.035", "Zn -1.617 2.636 -0.895", "Zn 1.617 2.636 -0.895", "Zn -1.642 -2.620 -0.921", "Zn 1.642 -2.621 -0.921", "Zn -1.614 -0.016 -2.819", "Zn 1.615 -0.016 -2.819", "Zn 3.255 0.035 -0.005", "Zn -3.255 0.034 -0.005", "Zn -1.635 0.701 2.881", "Zn 1.635 0.701 2.881"], "at_the_reference": ["Ga 0.000 0.000 0.000", "O 0.000 0.597 -1.766", "O 1.534 0.595 0.882", "O -1.534 0.595 0.882", "O 0.000 -1.873 -0.002", "O 0.000 3.214 -0.004", "Zn 1.637 -2.617 0.943", "Zn -1.638 -2.616 0.943", "Zn -1.622 2.631 0.937", "Zn 1.622 2.631 0.937", "Zn 0.000 -2.616 -1.898", "Zn 0.000 2.632 -1.884", "Zn 3.258 -0.004 -0.009", "Zn -3.258 -0.004 -0.009", "Zn 1.641 0.000 -2.816", "Zn -1.641 0.000 -2.816", "Zn 1.615 0.002 2.837", "Zn -1.615 0.002 2.837"]}, "run_times": ["r²SCAN relaxation of the perfect crystal, in the DFT code (4 atoms): 13 s on 8 vCPUs (AMD EPYC).", "a search of a boundary's structures on the learned potential PET-MAD (48 atoms): 48 s on 16 vCPUs (Intel Xeon).", "r²SCAN relaxation of a fault, with single points of it and of the perfect crystal, in the DFT code (48 atoms): 242 s on 16 vCPUs (AMD EPYC).", "a search of a guest's sites and forms on the learned potential PET-MAD (288 atoms): 207 s on 16 vCPUs (AMD EPYC).", "r²SCAN runs of the wide cell without a guest, in the DFT code, 2 runs (288 atoms): 33 to 182 s each on 16 vCPUs (AMD EPYC, Intel Xeon).", "r²SCAN relaxation and single point of a guest at one site, in the DFT code, 6 runs (288 atoms): 500 to 1,424 s each on 16 vCPUs (AMD EPYC, Intel Xeon).", "HSE06 single points on r²SCAN's structures, in the DFT code (288 atoms): 115 s on one H100.", "PBEsol search for the perfect crystal's volume, in the DFT code (4 atoms): 4 s on 8 vCPUs (AMD EPYC).", "PBEsol single points on r²SCAN's structures, in the DFT code, 3 runs (288 atoms): 359 to 517 s each on 16 vCPUs (AMD EPYC, Intel Xeon)."]}